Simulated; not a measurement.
{"formula": "Y2TiS5", "space_group": "Pnma", "property": "elastic stiffness", "method": {"name": "r²SCAN, from the stresses under strains of about 1% with the atoms relaxed, at 0 K", "program": "dft", "known_error": "In our tests of r²SCAN on semiconductors and insulators without moments, the bulk modulus was typically 6% from the measured one (167 crystals), and the shear modulus 4%, mostly too high (57)."}, "notes": ["The constants are the independent ones, in Voigt's notation, with x along a and y in the plane of a and b.", "The first three moduli are a polycrystal's, as Hill's means of Reuss's and Voigt's bounds, and they give the sound speeds and the Debye temperature. The hydrostatic bulk modulus is a single crystal's, in the limit of zero pressure. The minimum conductivity is Cahill's estimate of what vibrations alone would carry in the same solid fully disordered, at high temperature, and isn't the crystal's.", "An elastically stable crystal can still have unstable vibrations.", "The remaining notes are on the crystal's structure and ground state.", "The gap in r²SCAN is typically 20 to 30% too narrow, by our tests."], "structure": {"cell": {"a": 11.322, "b": 7.63, "c": 7.165}, "sites": [["Y", "8d", 0.1779, 0.0024, 0.0298], ["Ti", "4c", 0.4938, 0.25, 0.0772], ["S", "4c", 0.2027, 0.25, 0.3208], ["S", "4c", 0.3183, 0.25, 0.8394], ["S", "4c", 0.4949, 0.25, 0.4426], ["S", "8d", 0.085, 0.0325, 0.6602]], "relaxed_in": "r²SCAN", "starting_structure": "a guess, made by putting other elements into a known structure and scaling its cell"}, "values": {"bulk_modulus_GPa": 91.3, "shear_modulus_GPa": 48.0, "young_modulus_GPa": 123, "poisson_ratio": 0.28, "elastically_stable": true, "elastic_constants_GPa": {"C11": 128, "C12": 74.6, "C13": 49.8, "C22": 180, "C23": 64.7, "C33": 150, "C44": 56.8, "C55": 42.3, "C66": 55.1}, "density_g_per_cm3": 4.14, "hydrostatic_bulk_modulus_GPa": 89.6, "bulk_modulus_bounds_GPa": [89.6, 92.9], "shear_modulus_bounds_GPa": [47.3, 48.8], "universal_anisotropy_index": 0.19, "bulk_over_shear_modulus": 1.9, "young_moduli_along_x_y_z_GPa": [92.9, 127, 122], "linear_compressibilities_along_x_y_z_per_TPa": [5.05, 1.98, 4.13], "longitudinal_sound_speed_km_per_s": 6.12, "transverse_sound_speed_km_per_s": 3.4, "mean_sound_speed_km_per_s": 3.79, "debye_temperature_K": 421, "minimum_lattice_thermal_conductivity_W_per_m_K": 1.0}, "ground_state": {"method": "r²SCAN", "program": "dft", "energy_above_hull_meV_per_atom": 43, "magnetic_order": "none"}, "run_times": {"this_property": ["r²SCAN relaxation in a fixed cell for the elastic constants, 7 runs (32 atoms, 36 k-points): from 18 s (4 steps) to 69 s (5 steps) on 16 vCPUs, summing to 4.5 min."]}}